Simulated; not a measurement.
{"material": "I4/mmm TiAl₃(101) on R-3m RbDyO₂(10-14)", "family": "metals on semiconductors and insulators", "design": {"substrate": "RbDyO2", "film": "TiAl3", "fit": 1}, "method": "One abrupt interface between two stoichiometric slabs in vacuum, at 0 K, with the film strained to the substrate. Indices are on the axes of each space group's standard setting. Each crystal was relaxed beforehand in r²SCAN+rVV10 in VASP. The learned potential PET-MAD ranked its faces and endings, and with D3 chose the arrangement, and but for magnetic metals and some other magnets set the film's thinning and inner displacements and each slab's far face, which DFT holds as they are. r²SCAN+rVV10 in our DFT code (PAW, 480 eV, dipole correction) relaxed up to 6 Å on each side of the interface, and the same atoms of each slab alone, for up to three pairs of endings. The values are those of the pair with the highest work of separation less the cost of its two cuts, which is the potential's less what the bare slabs gain in DFT. Band edges are those of the unstrained bulk crystals in HSE06, plus any spin–orbit shift from r²SCAN in VASP, lined up by the atoms' potentials in each slab's middle, and followed to the interface along any field there.", "check_against_measurements": {"summary": "The barriers were compared with published measurements on 249 pairs, whatever face was measured and with a pair's two barriers related by its measured gap, and were 0.45 eV off for electrons and 0.53 for holes (root mean square), with the largest misses on wide gaps. Their differences between two substrates under one metal beat predicting none, though for electrons only narrowly without the gaps of over 5 eV, but those between two metals on one substrate didn't: they were 0.44 eV off against 0.38, though 70% of those measured at 0.2 eV or more had the right sign. The works were compared with those of 62 pairs, mostly from liquid drops on ceramics or glass and then raised by 28% (the median by which the solid metals' calculated surface energies exceed their liquids' measured surface tensions), and were 0.76 J/m² too high on average, most of all on nitrides, SiC and diamond, and their differences were worse than predicting none (1.04 against 0.54 J/m²). The dipole is unchecked. Where two metals' barriers were calculated to differ by 0.65 eV or more, the measured difference was typically a third of that, so a ranking of metals is the calculation's, and may not hold in real contacts. The 25 electron barriers that were calculated at 0.6 eV or less, with 1.5 eV or more for holes, were 0.5 eV too low on average. About a fifth of the library was added after this comparison: most of its magnets, ordered alloys and semimetals, every crystal of over 24 atoms, and those with Pr, Nd or a noble gas. Eleven electron barriers with those metals, seven of them Cr's, were then 0.77 eV off, or 0.43 without Cr on BN, which was 2.2 eV too low. Three more were stopped unfinished.", "properties": {"electron barrier": {"bar": "missed, with an error in a change of substrate of 0.63 eV, against a bar of 0.40 and 1.31 for predicting no change", "least_change_taken_as_resolved": "0.65 eV"}, "hole barrier": {"bar": "missed, with an error in a change of substrate of 0.80 eV, against a bar of 0.40 and 1.71 for predicting no change", "least_change_taken_as_resolved": "0.8 eV"}}, "failed": {"a barrier's change between two metals on one substrate": "an error of 0.44 eV, against a bar of 0.40 and 0.38 for predicting no change", "work of separation": "an error in a change of 1.04 J/m², against a bar of 0.45 and 0.54 for predicting no change"}}, "known_limit": "Against measurements of liquid metals on crystals with a gap, this method's works of separation did worse than predicting no change. They are those of ideal, clean faces, and can be many times the measured ones, above all on diamond, SiC and nitrides. Where our DFT code holds a lanthanide's 4f shell in the core, it uses pslibrary's PAW files with an added f projector. That projector was set by agreement with VASP, so a repeat in VASP isn't wholly independent.", "warnings": ["The 4f electrons of Dy are held in the core, as for a trivalent atom, by pslibrary's PAW files with an added f projector that was set by agreement with VASP.", "Nothing tests how far the two crystals would react in time, or whether this interface could be grown. Other faces, endings or oxygen contents can give very different values."], "caution": "Some of these results are doubtful; see the notes after them.", "substrate": {"formula": "RbDyO2", "space_group": "R-3m", "lattice_lengths_A": [3.466, 3.466, 19.428], "face": "(10-14)", "cells_in_the_ending": 1, "outer_planes_before_relaxing": "RbDyO, O at 0.5 Å, RbDyO at 2.7 Å", "on_the_relaxed_bare_face": "each element's outermost atom lies at a depth of 0.0 Å for Rb, 0.2 Å for O and 0.5 Å for Dy", "hse06_gap_eV": 5.04, "r2scan_rvv10_gap_without_spin_orbit_coupling_eV": 4.04, "spin_orbit_coupling_included": true, "bare_ionisation_energy_eV": 4.73, "bare_electron_affinity_eV": -0.31}, "film": {"formula": "TiAl3", "space_group": "I4/mmm", "lattice_lengths_A": [3.816, 3.816, 8.548], "face": "(101)", "cells_in_the_ending": 1, "outer_planes_before_relaxing": "Al, Al at 0.9 Å, Ti at 1.7 Å, Al at 2.6 Å", "on_the_relaxed_bare_face": "each element's outermost atom lies at a depth of 0.0 Å for Al and 1.6 Å for Ti", "note": "The lattice lengths are the unstrained crystal's, and the bare levels the strained film's.", "bare_work_function_eV": 3.96}, "fit": "6 cells of TiAl₃(101) on 4 of RbDyO₂(10-14), with [11-1] along [4-40-1], in 105.6 Å² and 224 atoms; the film is strained by +2.1% and −3.5% in the plane and +1.2% along its normal", "values": {"electron_barrier_eV": 0.83, "hole_barrier_eV": 4.21, "work_of_separation_J_per_m2": 1.16, "shortest_distance_across_A": 1.82, "interface_dipole_eV": 3.44}, "standard_errors": {"electron_barrier_eV": 0.07, "hole_barrier_eV": 0.07, "interface_dipole_eV": 0.07}, "definitions": {"electron_barrier_eV": "The substrate's conduction edge less the Fermi level.", "hole_barrier_eV": "The Fermi level less the substrate's valence edge.", "work_of_separation_J_per_m2": "The energy to part the interface into two relaxed slabs, with the film still strained.", "shortest_distance_across_A": "The shortest distance between an atom of the substrate and one of the film.", "interface_dipole_eV": "How far joining raises the film's levels against the substrate's, from where a common vacuum level puts them.", "standard_errors": "Rough allowances for tied endings, a field in a slab, charge in r²SCAN's bands or a semimetal's gap on the k-mesh. They aren't statistical, and leave out the method's own error."}, "search": ["the learned potential PET-MAD, with D3's dispersion, relaxed 32 placings of 2 pairs of endings, and has a work of separation of 1.26 J/m² for this one", "RbDyO₂ ends, before relaxing and in one cell of its face, in RbDyO, O at 0.5 Å, RbDyO at 2.7 Å", "TiAl₃ ends, before relaxing and in one cell of its face, in Al, Al at 0.9 Å, Ti at 1.7 Å, Al at 2.6 Å", "the potential has no spin, and was given Y in place of Dy"], "other_endings": ["in the same DFT with TiAl₃ ending in Al, Ti at 0.9 Å, Al at 1.7 Å, Al at 2.6 Å, which ranks 0.17 J/m² behind: electron barrier 1.61 eV, hole barrier 3.43 eV, dipole +3.15 eV and work of separation 0.99 J/m², with a bare work function of 4.45 eV for TiAl₃ and Al–O nearest across (its joined cell's furthest atom, of Al, moved 1.08 Å)"], "bonding": "shortest distance across 1.82 Å (Al–O, the film's atom first); contacts within 1.17 times their covalent radii and 0.7 Å of both atoms' shortest: Al–O 3.8 per nm² at 1.82–1.86 Å, Al–Rb 5.7 per nm² at 3.30–3.93 Å, Al–Dy 3.8 per nm² at 3.39–3.55 Å, Ti–Rb 0.9 per nm² at 3.88 Å", "structure": {"cell_A": [[6.933, 7.613, 0.0], [-6.933, 7.613, 0.0], [0.0, 0.0, 48.0]], "symbols": "O Rb Dy O O Rb Dy O O Rb Dy O O Rb Dy O O Rb Dy O O Rb Dy O O Rb Dy O O Rb Dy O O Rb Dy O O Rb Dy O O Rb Dy O O Rb Dy O O Rb Dy O O Rb Dy O O Rb Dy O O Rb Dy O O Rb Dy O O Rb Dy O O Rb Dy O O Rb Dy O O Rb Dy O O Rb Dy O O Rb Dy O O Rb Dy O O Rb Dy O O Rb Dy O O Rb Dy O O Rb Dy O O Rb Dy O O Rb Dy O O Rb Dy O O Rb Dy O Al Ti Al Al Al Ti Al Al Al Ti Al Al Al Ti Al Al Al Ti Al Al Al Ti Al Al Al Ti Al Al Al Ti Al Al Al Ti Al Al Al Ti Al Al Al Ti Al Al Al Ti Al Al Al Ti Al Al Al Ti Al Al Al Ti Al Al Al Ti Al Al Al Ti Al Al Al Ti Al Al Al Ti Al Al Al Ti Al Al Al Ti Al Al Al Ti Al Al Al Ti Al Al Al Ti Al Al", "substrate_atoms": 128, "positions_from_the_learned_potential_A": [[-0.0, 14.12, 7.32], [-1.72, 11.75, 7.03], [-1.74, 7.9, 7.58], [-0.0, 9.46, 7.68], [-1.73, 8.08, 9.75], [0.0, 13.31, 9.97], [-0.0, 9.62, 9.96], [-1.73, 11.07, 10.25], [-0.0, 9.64, 12.3], [5.2, 7.33, 12.55], [-1.73, 11.14, 12.55], [-0.0, 12.64, 12.8], [-1.73, 11.22, 14.85], [-0.0, 8.91, 15.1], [-0.0, 12.72, 15.1], [5.2, 6.61, 15.35], [-0.0, 12.8, 17.41], [-1.73, 10.49, 17.66], [5.2, 6.68, 17.66], [-0.0, 8.18, 17.91], [5.2, 6.76, 19.96], [0.0, 12.07, 20.21], [-0.0, 8.26, 20.21], [-1.73, 9.76, 20.46], [0.02, 8.37, 22.53], [5.19, 6.06, 22.96], [-1.72, 9.82, 22.75], [-0.01, 11.37, 23.17], [-1.73, 9.86, 25.03], [-3.5, 7.58, 25.68], [-3.44, 11.22, 25.32], [-1.75, 12.85, 25.81], [3.46, 6.51, 7.32], [1.74, 4.13, 7.03], [-5.2, 7.9, 7.58], [-3.47, 9.46, 7.68], [-5.2, 8.08, 9.75], [3.47, 5.7, 9.97], [-3.47, 9.62, 9.96], [1.73, 3.46, 10.25], [-3.47, 9.64, 12.3], [1.73, 7.33, 12.55], [1.73, 3.53, 12.55], [3.47, 5.03, 12.8], [1.73, 3.61, 14.85], [-3.47, 8.91, 15.1], [3.47, 5.11, 15.1], [1.73, 6.61, 15.35], [3.47, 5.19, 17.41], [1.73, 2.88, 17.66], [1.73, 6.68, 17.66], [-3.47, 8.18, 17.91], [1.73, 6.76, 19.96], [3.47, 4.46, 20.21], [-3.47, 8.26, 20.21], [1.73, 2.15, 20.46], [-3.48, 8.36, 22.53], [1.75, 6.09, 22.82], [1.73, 2.2, 22.77], [-3.47, 11.34, 23.1], [1.69, 2.34, 25.05], [-0.02, 0.15, 25.61], [-0.0, 3.95, 25.29], [1.87, 5.36, 25.58], [-3.47, 6.51, 7.32], [1.74, 11.75, 7.03], [1.73, 7.9, 7.58], [3.46, 9.46, 7.68], [1.73, 8.08, 9.75], [-3.46, 5.7, 9.97], [3.47, 9.62, 9.96], [1.73, 11.07, 10.25], [3.47, 9.64, 12.3], [-5.2, 7.33, 12.55], [1.73, 11.14, 12.55], [-3.47, 5.03, 12.8], [1.73, 11.22, 14.85], [3.47, 8.91, 15.1], [-3.47, 5.11, 15.1], [-5.2, 6.61, 15.35], [-3.47, 5.19, 17.41], [1.73, 10.49, 17.66], [-5.2, 6.68, 17.66], [3.47, 8.18, 17.91], [-5.2, 6.76, 19.96], [-3.47, 4.46, 20.21], [3.47, 8.26, 20.21], [1.73, 9.76, 20.46], [3.5, 8.38, 22.55], [-5.21, 6.1, 22.91], [1.73, 9.86, 22.78], [3.51, 11.32, 23.07], [1.76, 9.98, 25.01], [-0.03, 7.58, 25.45], [-0.0, 11.21, 25.44], [1.72, 12.75, 25.95], [-0.0, 6.51, 7.32], [-1.72, 4.13, 7.03], [5.2, 7.9, 7.58], [-0.0, 1.85, 7.68], [5.2, 8.08, 9.75], [0.0, 5.7, 9.97], [-0.0, 2.0, 9.96], [-1.73, 3.46, 10.25], [-0.0, 2.03, 12.3], [-1.73, 7.33, 12.55], [-1.73, 3.53, 12.55], [-0.0, 5.03, 12.8], [-1.73, 3.61, 14.85], [-0.0, 1.3, 15.1], [-0.0, 5.11, 15.1], [-1.73, 6.61, 15.35], [-0.0, 5.19, 17.41], [-1.73, 2.88, 17.66], [-1.73, 6.68, 17.66], [-0.0, 0.57, 17.91], [-1.73, 6.76, 19.96], [-0.0, 4.46, 20.21], [-0.0, 0.65, 20.21], [-1.73, 2.15, 20.46], [-0.04, 0.74, 22.56], [-1.75, 6.1, 22.7], [-1.73, 2.24, 22.64], [-0.03, 3.7, 23.07], [-1.7, 2.46, 25.74], [3.38, 7.87, 25.54], [-3.43, 3.91, 25.32], [-1.74, 5.29, 25.21], [-3.1, 9.95, 40.97], [-2.05, 12.62, 40.16], [-1.04, 10.16, 39.31], [-0.02, 12.75, 38.39], [-2.48, 11.51, 37.52], [-1.48, 9.03, 36.63], [-0.46, 11.64, 35.76], [-2.92, 10.42, 34.88], [-1.91, 13.0, 33.99], [-0.87, 10.53, 33.11], [0.17, 13.12, 32.25], [-2.31, 11.94, 31.4], [-1.28, 9.45, 30.55], [-0.33, 12.02, 29.57], [-2.87, 10.95, 28.8], [-1.84, 13.17, 27.6], [0.37, 13.75, 40.97], [-5.52, 8.81, 40.16], [-4.5, 6.36, 39.31], [-3.49, 8.94, 38.39], [-5.95, 7.7, 37.52], [1.99, 12.84, 36.63], [-3.93, 7.84, 35.76], [0.55, 14.23, 34.88], [-5.37, 9.19, 33.99], [-4.35, 6.72, 33.14], [-3.35, 9.34, 32.23], [-5.77, 8.09, 31.38], [-4.75, 5.62, 30.45], [-3.77, 8.23, 29.48], [-6.38, 7.07, 28.84], [1.68, 2.43, 27.96], [0.37, 3.6, 40.97], [1.42, 6.27, 40.16], [2.43, 3.82, 39.31], [3.44, 6.4, 38.39], [0.98, 5.17, 37.52], [1.99, 2.69, 36.63], [3.0, 5.3, 35.76], [0.55, 4.08, 34.88], [1.56, 6.65, 33.99], [2.56, 4.2, 33.11], [3.55, 6.8, 32.25], [1.08, 5.58, 31.34], [2.08, 3.12, 30.52], [3.18, 5.7, 29.65], [0.13, 4.41, 28.69], [2.05, 5.39, 27.37], [0.37, 8.68, 40.97], [1.42, 11.35, 40.16], [2.43, 8.89, 39.31], [-3.49, 3.87, 38.39], [0.98, 10.24, 37.52], [1.99, 7.77, 36.63], [3.0, 10.37, 35.76], [0.55, 9.15, 34.88], [1.56, 11.73, 33.99], [2.56, 9.26, 33.12], [-3.4, 4.25, 32.28], [1.17, 10.65, 31.31], [2.14, 8.15, 30.4], [3.19, 10.75, 29.51], [0.89, 9.7, 28.65], [1.78, 12.6, 27.78], [3.83, 7.41, 40.97], [-2.05, 2.47, 40.16], [5.9, 7.63, 39.31], [-0.02, 2.6, 38.39], [4.45, 8.97, 37.52], [5.46, 6.5, 36.63], [-0.46, 1.49, 35.76], [4.02, 7.88, 34.88], [-1.91, 2.85, 33.99], [6.04, 7.99, 33.14], [0.11, 2.97, 32.28], [4.56, 9.35, 31.36], [5.62, 6.85, 30.61], [-0.32, 1.84, 29.7], [4.29, 8.11, 28.81], [-1.76, 2.63, 27.59], [-3.1, 4.87, 40.97], [-2.05, 7.54, 40.16], [-1.04, 5.09, 39.31], [-0.02, 7.67, 38.39], [-2.48, 6.44, 37.52], [-1.48, 3.96, 36.63], [-0.46, 6.57, 35.76], [-2.92, 5.34, 34.88], [-1.91, 7.92, 33.99], [-0.91, 5.46, 33.13], [0.14, 8.05, 32.23], [-2.35, 6.85, 31.33], [-1.42, 4.3, 30.64], [-0.32, 6.96, 29.53], [-2.6, 5.59, 28.67], [-1.47, 8.98, 28.05]], "relaxed_positions_A": [[-0.0, 14.12, 7.32], [-1.72, 11.75, 7.03], [-1.74, 7.9, 7.58], [-0.0, 9.46, 7.68], [-1.73, 8.08, 9.75], [0.0, 13.31, 9.97], [-0.0, 9.62, 9.96], [-1.73, 11.07, 10.25], [0.0, 9.64, 12.3], [5.2, 7.33, 12.55], [-1.73, 11.14, 12.55], [0.0, 12.64, 12.8], [-1.73, 11.22, 14.85], [0.0, 8.91, 15.1], [0.0, 12.72, 15.1], [5.2, 6.61, 15.35], [0.0, 12.8, 17.41], [-1.73, 10.49, 17.66], [5.2, 6.68, 17.66], [0.0, 8.18, 17.91], [5.2, 6.76, 19.96], [0.0, 12.07, 20.21], [0.0, 8.26, 20.21], [-1.73, 9.76, 20.46], [0.01, 8.36, 22.5], [5.18, 6.05, 22.96], [-1.72, 9.81, 22.76], [-0.01, 11.37, 23.15], [-1.72, 9.86, 24.99], [-3.47, 7.59, 25.65], [-3.45, 11.21, 25.31], [-1.76, 12.84, 25.79], [3.46, 6.51, 7.32], [1.74, 4.13, 7.03], [-5.2, 7.9, 7.58], [-3.47, 9.46, 7.68], [-5.2, 8.08, 9.75], [3.47, 5.7, 9.97], [-3.47, 9.62, 9.96], [1.73, 3.46, 10.25], [-3.47, 9.64, 12.3], [1.73, 7.33, 12.55], [1.73, 3.53, 12.55], [3.47, 5.03, 12.8], [1.73, 3.61, 14.85], [-3.47, 8.91, 15.1], [3.47, 5.11, 15.1], [1.73, 6.61, 15.35], [3.47, 5.19, 17.41], [1.73, 2.88, 17.66], [1.73, 6.68, 17.66], [-3.47, 8.18, 17.91], [1.73, 6.76, 19.96], [3.47, 4.46, 20.21], [-3.47, 8.26, 20.21], [1.73, 2.15, 20.46], [-3.47, 8.35, 22.5], [1.75, 6.08, 22.82], [1.73, 2.2, 22.76], [-3.46, 11.32, 23.08], [1.69, 2.3, 24.97], [0.02, 0.1, 25.58], [0.01, 3.92, 25.28], [1.87, 5.31, 25.55], [-3.47, 6.51, 7.32], [1.74, 11.75, 7.03], [1.73, 7.9, 7.58], [3.46, 9.46, 7.68], [1.73, 8.08, 9.75], [-3.46, 5.7, 9.97], [3.47, 9.62, 9.96], [1.73, 11.07, 10.25], [3.47, 9.64, 12.3], [-5.2, 7.33, 12.55], [1.73, 11.14, 12.55], [-3.47, 5.03, 12.8], [1.73, 11.22, 14.85], [3.47, 8.91, 15.1], [-3.47, 5.11, 15.1], [-5.2, 6.61, 15.35], [-3.47, 5.19, 17.41], [1.73, 10.49, 17.66], [-5.2, 6.68, 17.66], [3.47, 8.18, 17.91], [-5.2, 6.76, 19.96], [-3.47, 4.46, 20.21], [3.47, 8.26, 20.21], [1.73, 9.76, 20.46], [3.5, 8.37, 22.53], [-5.2, 6.09, 22.9], [1.72, 9.85, 22.78], [3.5, 11.31, 23.04], [1.74, 9.96, 24.98], [-0.03, 7.54, 25.46], [-0.0, 11.22, 25.44], [1.74, 12.74, 25.92], [-0.0, 6.51, 7.32], [-1.72, 4.13, 7.03], [5.2, 7.9, 7.58], [-0.0, 1.85, 7.68], [5.2, 8.08, 9.75], [0.0, 5.7, 9.97], [-0.0, 2.0, 9.96], [-1.73, 3.46, 10.25], [0.0, 2.03, 12.3], [-1.73, 7.33, 12.55], [-1.73, 3.53, 12.55], [0.0, 5.03, 12.8], [-1.73, 3.61, 14.85], [0.0, 1.3, 15.1], [0.0, 5.11, 15.1], [-1.73, 6.61, 15.35], [0.0, 5.19, 17.41], [-1.73, 2.88, 17.66], [-1.73, 6.68, 17.66], [0.0, 0.57, 17.91], [-1.73, 6.76, 19.96], [0.0, 4.46, 20.21], [0.0, 0.65, 20.21], [-1.73, 2.15, 20.46], [-0.04, 0.73, 22.52], [-1.74, 6.08, 22.69], [-1.73, 2.22, 22.66], [-0.02, 3.69, 23.04], [-1.71, 2.42, 25.66], [3.33, 7.83, 25.56], [-3.43, 3.88, 25.29], [-1.73, 5.24, 25.15], [-3.11, 9.94, 40.99], [-2.06, 12.61, 40.18], [-1.04, 10.15, 39.34], [-0.03, 12.74, 38.41], [-2.49, 11.5, 37.54], [-1.48, 9.02, 36.65], [-0.47, 11.63, 35.79], [-2.92, 10.41, 34.91], [-1.91, 12.99, 34.02], [-0.88, 10.52, 33.12], [0.16, 13.11, 32.26], [-2.31, 11.94, 31.39], [-1.27, 9.47, 30.55], [-0.32, 12.01, 29.51], [-2.88, 10.93, 28.8], [-1.9, 13.19, 27.57], [0.36, 13.74, 40.99], [-5.52, 8.8, 40.18], [-4.51, 6.35, 39.34], [-3.5, 8.93, 38.41], [-5.96, 7.69, 37.54], [1.98, 12.83, 36.65], [-3.94, 7.83, 35.79], [0.54, 14.22, 34.91], [-5.38, 9.18, 34.02], [-4.35, 6.71, 33.14], [-3.36, 9.33, 32.22], [-5.76, 8.11, 31.38], [-4.75, 5.63, 30.44], [-3.77, 8.25, 29.46], [-6.33, 7.1, 28.83], [1.63, 2.44, 27.92], [0.36, 3.59, 40.99], [1.41, 6.26, 40.18], [2.42, 3.81, 39.34], [3.44, 6.39, 38.41], [0.98, 5.16, 37.54], [1.98, 2.68, 36.65], [3.0, 5.29, 35.79], [0.54, 4.07, 34.91], [1.55, 6.64, 34.02], [2.55, 4.19, 33.11], [3.56, 6.78, 32.27], [1.11, 5.6, 31.32], [2.05, 3.15, 30.48], [3.23, 5.72, 29.61], [0.02, 4.39, 28.63], [2.02, 5.24, 27.36], [0.36, 8.67, 40.99], [1.41, 11.34, 40.18], [2.42, 8.88, 39.34], [-3.5, 3.86, 38.41], [0.98, 10.23, 37.54], [1.98, 7.76, 36.65], [3.0, 10.36, 35.79], [0.54, 9.14, 34.91], [1.55, 11.72, 34.02], [2.55, 9.25, 33.14], [-3.41, 4.24, 32.29], [1.17, 10.65, 31.31], [2.13, 8.14, 30.44], [3.21, 10.77, 29.47], [0.93, 9.64, 28.65], [1.82, 12.64, 27.75], [3.83, 7.4, 40.99], [-2.06, 2.45, 40.18], [5.89, 7.62, 39.34], [-0.03, 2.59, 38.41], [4.44, 8.96, 37.54], [5.45, 6.49, 36.65], [-0.47, 1.48, 35.79], [4.01, 7.87, 34.91], [-1.91, 2.84, 34.02], [6.04, 7.99, 33.14], [0.11, 2.95, 32.29], [4.55, 9.36, 31.38], [5.64, 6.87, 30.59], [-0.36, 1.84, 29.69], [4.25, 8.1, 28.8], [-1.77, 2.53, 27.52], [-3.11, 4.86, 40.99], [-2.06, 7.53, 40.18], [-1.04, 5.08, 39.34], [-0.03, 7.66, 38.41], [-2.49, 6.42, 37.54], [-1.48, 3.95, 36.65], [-0.47, 6.56, 35.79], [-2.92, 5.33, 34.91], [-1.91, 7.91, 34.02], [-0.91, 5.46, 33.13], [0.13, 8.04, 32.25], [-2.34, 6.88, 31.33], [-1.41, 4.32, 30.66], [-0.32, 6.97, 29.5], [-2.62, 5.65, 28.69], [-1.44, 9.01, 28.06]], "largest_force_eV_per_A": 0.048}, "notes_on_the_results": {"warnings": ["The slab of RbDyO₂ carries a field, by which its levels are put 0.44 eV lower at the interface than in its middle. The values are less sure for that.", "The joined cell has rearranged, moving an atom of Al in TiAl₃ by 1.9 Å, and another search could end elsewhere."]}, "run_times": ["structure search with the learned potential PET-MAD and D3 (224 atoms): 434 s on 16 vCPUs (AMD EPYC).", "r²SCAN+rVV10 potentials and edges of a bulk crystal in our DFT code (4 atoms): 6 s on 16 vCPUs (AMD EPYC).", "HSE06 band edges of a bulk crystal in our DFT code (4 atoms): 16 s on 16 vCPUs (AMD EPYC).", "r²SCAN+rVV10 relaxation of a slab in our DFT code (224 atoms): 8,794 s on 16 vCPUs (Intel Xeon).", "r²SCAN+rVV10 single point of a slab in our DFT code (224 atoms): 5,958 s on 60 vCPUs (Intel Xeon).", "r²SCAN+rVV10 relaxation of a slab in our DFT code, 4 runs (96 to 224 atoms): 69 to 1,539 s each on 16 vCPUs (Intel Xeon).", "r²SCAN+rVV10 single point of a slab in our DFT code, 3 runs (96 to 128 atoms): 125 to 436 s each on 16 vCPUs (Intel Xeon).", "r²SCAN+rVV10 single point of a slab in our DFT code (224 atoms): 453 s on 60 vCPUs (AMD EPYC)."]}